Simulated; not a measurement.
{"formula": "BaRhOF4", "space_group": "Pbcm", "property": "magnetic ground state among collinear orders", "method": {"name": "r²SCAN", "program": "dft", "known_error": "On oxides and halides that come out as metals without a U in our tests, it told rightly whether a magnet has a net moment or is an antiferromagnet in 25 of 44, and gave moments to 32 of 38 that have no magnetic order. Its competing phases and elements may have used one too. Put on one zero, their energies agreed within 0.13 meV per atom in nine of ten, but about one magnetic run in fifty ended in another state."}, "notes": ["The moments are spins alone, and a site's is that within a sphere whose radius is about 0.4 of its atom's shortest bond. That holds only a third to three quarters of a 4d or 5d ion's spin.", "Without a U, r²SCAN can turn an insulating oxide or halide with moments into a metal.", "r²SCAN can give a metal moments that are too large, or that the real one lacks, and can choose the wrong order."], "caution": "Some of these results are doubtful; see the notes after them.", "structure": {"cell": {"a": 5.227, "b": 13.775, "c": 5.483}, "sites": [["Ba", "4d", 0.236, 0.0928, 0.25], ["Rh", "4d", 0.1946, 0.8242, 0.25], ["O", "4c", 0.9574, 0.25, 0], ["F", "4d", 0.1095, 0.4112, 0.25], ["F", "4d", 0.4852, 0.2548, 0.25], ["F", "8e", 0.3248, 0.5806, 0.5059]], "relaxed_in": "r²SCAN", "starting_structure": "a guess, made by putting other elements into another crystal's structure, and relaxing or resizing it with learned potentials"}, "values": {"magnetic_order": "ferromagnetic", "kind_of_order_is_decided_in_this_method": false, "net_moment_μB_per_formula_unit": 1.0, "magnetisation_T": 0.12, "site_moments_μB": {"Rh": 0.48, "O": 0.29}, "spin_polarisation_at_fermi_level_percent": -98, "whole_band_gap_of_the_insulating_spin_eV": 2.4, "list_of_orders": [{"order": "spins opposed in none of the Rh–Rh pairs at 3.42 Å, none at 5.23 Å, none at 5.48 Å and all at 5.93 Å", "energy_meV_per_magnetic_atom": 0.0}, {"order": "parallel spins", "energy_meV_per_magnetic_atom": 0}, {"order": "spins opposed in none of the Rh–Rh pairs at 3.42 Å, all at 5.23 Å, none at 5.48 Å and all at 5.93 Å", "energy_meV_per_magnetic_atom": 0.5}, {"order": "spins opposed in none of the Rh–Rh pairs at 3.42 Å, all at 5.23 Å, none at 5.48 Å and none at 5.93 Å", "energy_meV_per_magnetic_atom": 0.6}, {"order": "spins opposed in all of the Rh–Rh pairs at 3.42 Å, all at 5.23 Å, none at 5.48 Å and none at 5.93 Å (0.3 μB on Rh)", "energy_meV_per_magnetic_atom": 22}]}, "ground_state": {"method": "r²SCAN", "program": "dft", "energy_above_hull_meV_per_atom": 0}, "notes_on_the_results": {"notes": ["By their coarse meshes of k-points, the list's energies can be several meV off.", "The polarisation is averaged over about 0.1 eV, and is negative since it favours the minority spin.", "The magnetic order is undecided, since the lowest states are too close to rank with confidence. One of them has opposed spins and no net moment, and the values are for another.", "No state is clearly lower than this one, of those found from 17 collinear starts. The list's distances and energies, per Rh, are from rougher runs with fewer k-points, on the structure relaxed from parallel spins. With the full k-points, and relaxed only where that promised a gain, the best other state lies 0.1 meV per Rh lower. That is so slight that parallel spins are shown by convention. The list leaves out further states, from +11.2 up.", "The ground state's Fermi level lies about 1.1 eV below a gap of about 1.1 eV, with 4 holes between them for every 28 atoms. It is a half-metal, with its gap in the majority spin.", "The ground state leaves out spin–orbit coupling, which is strong on Rh, and can change or remove the moments, and with them the order and any gap."]}}